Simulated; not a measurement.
{"formula": "AgIrF5", "space_group": "C2/c", "property": "magnetic ordering temperature, exchange couplings and magnons", "method": {"name": "r²SCAN fit to collinear orders' energies, with a classical Monte Carlo", "program": "The DFT code and UppASD 6.0.2", "known_error": "On insulators in our tests, it came within a quarter of the measured ordering temperature for 8 of 17, and was mostly too high."}, "notes": ["These values belong to the calculated collinear order, which may well not be the real one, and another order would have others.", "The couplings are from the energies of collinear orders, with the relaxed crystal held. 14 runs were made, in cells of up to 28 atoms. The k-meshes have 48 to 96 points.", "The Curie–Weiss temperature is much rougher than an ordering temperature, and can have the wrong sign where couplings compete.", "With the same couplings, quantum spins S would have mean-field and Curie–Weiss temperatures (S + 1)/S times as large as these classical ones.", "The values leave out spin–orbit coupling.", "The remaining notes are on the crystal's structure and ground state.", "The magnetic orders were compared without spin–orbit coupling, which is strong on Ir, and can change which is lowest.", "r²SCAN can choose the wrong magnetic order, or give one to a crystal that really has none."], "caution": "Some of these results are doubtful; see the notes after them.", "structure": {"cell": {"a": 7.82, "b": 7.97, "c": 7.37, "beta": 115.85}, "sites": [["Ag", "4a", 0, 0, 0], ["Ir", "4b", 0, 0.5, 0], ["F", "4e", 0, 0.4004, 0.25], ["F", "8f", 0.0612, 0.2764, 0.9536], ["F", "8f", 0.2319, 0.0502, 0.358]], "relaxed_in": "r²SCAN", "starting_structure": "a guess, made by putting other elements into another crystal's structure, and relaxing or resizing it with learned potentials"}, "values": {"neel_temperature_K": null}, "ground_state": {"method": "r²SCAN", "program": "dft", "energy_above_hull_meV_per_atom": 14, "magnetic_order": "antiferromagnetic", "kind_of_order_is_decided_in_this_method": false}, "notes_on_the_results": {"notes": ["The fit is too poor for any of the figures below to be given as a value. Such a misfit comes from couplings of more than two spins, from orbitals that are filled differently in different orders, or from longer couplings than could be fitted.", "They are fitted to E = −Σ J e·e over pairs of unit vectors, so a positive J favours parallel spins. There are 6 couplings, out to 7.4 Å, which take in those of longer bonds. Of the couplings, 5 are too small to tell from none, and taken as none. The fit misses the energies by 0.19 meV per spin, where those energies span 0.73 meV per spin. The spins are Ir 1.0 μB, by the orders' net moments.", "The chief couplings in meV, each with the first atom's number of such neighbours and how their spins lie: Ir–Ir +0.14 (2 at 5.58 Å, half opposed).", "All of one atom's couplings add up to: Ir 0.00 meV. In such a sum each counts as positive where it favours this order. In the model, parallel spins lie 0.14 meV per spin below this order, with the structure held.", "Cooled in UppASD, the model ends in a spiral or canted state, 0.14 meV per spin below this order. In that state the Ir–Ir pairs at 5.58 Å that are opposed in this order have a mean cosine of +1.00. The gain is under twice what the fit misses its own energies by, so it doesn't show which state is really lower.", "In a classical Monte Carlo (UppASD) it is disordered even at a twenty-fifth of the 1.1 K of mean field, so no ordering temperature or magnons are given. Its couplings of over a twentieth of the strongest join the spins only into chains. The Curie–Weiss temperature is +1.1 K for these classical spins.", "The remaining notes are on the crystal's structure and ground state.", "The crystal lies 14 meV per atom above another structure of this formula, one built by analogy with a form of AgGeF₅, in space group C2/c too but with its atoms arranged differently.", "The magnetic order is undecided, since the lowest states are too close to rank with confidence.", "The gap depends on the order: in r²SCAN and on the same k-points, another state, with a net moment of 1.0 μB per formula unit, has a gap that is 0.15 eV narrower.", "Without a U, the gap in r²SCAN of a compound with moments on an open d shell can be several times too narrow."]}, "run_times": {"this_property": ["r²SCAN single point, 13 runs (spin-polarised): from 7 s (14 atoms, 96 k-points) to 29 s (28 atoms, 60 k-points) on 16 vCPUs (AMD EPYC), summing to 4.3 min.", "r²SCAN single point (14 atoms, 96 k-points, spin-polarised): 22 s on 4 vCPUs (AMD EPYC).", "UppASD, classical Heisenberg Monte Carlo temperature scan with the model's ground state (4 spins and 4 couplings per cell, supercells of some thousands of spins): 27 s on 16 vCPUs (AMD EPYC).", "Together these used 77 vCPU-minutes."]}}